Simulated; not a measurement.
{"film": "amorphous InGaZnO₄ of low density (4.75 g/cm³)", "defect": "an added O₂ molecule", "series": "O₂ molecules in amorphous InGaZnO₄ of low density (4.75 g/cm³), from site to site", "method": "Plane-wave PAW DFT in our DFT code, at the one k-point (¼, ¼, ¼) and at the film's own fixed lattice. r²SCAN found the structures, with the middle of a smooth cutoff at 330 eV in the searches and then at 540 eV. HSE06, DD-PBE0 and HISS are single points at those structures, at 510 eV. DD-PBE0 has 1/ε∞ = 0.337 of exact exchange, by the film's calculated ε∞, and HISS is a double range-separated hybrid. An even number of electrons was relaxed without spin, and then tested for a lower magnetic state in r²SCAN, but not in the hybrids. \"HSE06, relaxed\" is no single point, but has each structure converged again in HSE06. At each charge DFT relaxed starting structures about the site. Where a first round of those gave a form of the wanted sort, with an even number of electrons, a learned potential proposed more. The lowest form of that sort was taken, which needn't be the lowest in the cell. Where hops were searched, it then settled, step by step, into any lower minimum that it reaches with its charge kept, either over less than 0.2 eV or, if that minimum is no hop away, by a way no higher than its lowest hop. The film wasn't annealed about it. The two added O stay bonded: as a molecule at 0, a superoxide at −1 and a peroxide at −2. Unlike other even forms, the molecule was relaxed with spin, as a triplet, and has to keep at least 1.4 of its spin of 2 on its own atoms. Two separate added O may lie lower, and so may the charge −4, as two oxide ions. The first starts lay within about 3.5 Å of the chosen O, and were followed wherever they relaxed to. No dispersion correction was added, which would lower a molecule's energy in the film. Its turning and rattling are treated as harmonic vibrations, which is crude in a wide void. A hop moves the defect by over 1.5 Å, or changes which anions are bonded to each other. It keeps its charge all the way, and in r²SCAN has a barrier back of at least 0.15 eV. Ways on which the charge leaves for a band weren't aimed at, and don't count. A hop may only cross the void that it's in, and leaving that can take several times as much, so the lowest doesn't show how mobile it is. It starts beside its cell's widest void, so the barriers to leaving that are probably higher than those between narrower places. Only the triplet's moves to other voids were aimed at, and at most sites only to those in which the molecule has at least 1.6 of its spin. That shuts out narrow voids, and any where it shares its spin with the film's O. A way counts if it keeps 1.4 at every minimum, though it may have less at a saddle. Splitting, or bonding to the film's O as a singlet, may be easier. A hop's barrier is r²SCAN's highest saddle over the start, with no zero-point energy or correction for images. Where it has several, those within 0.1 eV of that one were tested too, and some lower ones, as where its prefactor is large. Its rate adds the waiting time over any of them that lengthens the wait by a quarter or more in some method. An untested one may still be the slowest. A rate is along that one way, and counts no time in any minimum but the start. A hop's end may fall further. A single hop may be undone, so these aren't the activation energies of diffusion. Climbing-image nudged elastic bands (NEBs) ran towards the likeliest neighbouring minima. A saddle was sought at each hump, and any that converged was relaxed down both sides, until saddles, or NEBs with no hump, joined the two ends, or a few rounds had run. The lowest hops found are given, with each sort of end in turn. Rates are from harmonic transition-state theory with quantum modes and no thermal expansion, times Skodje and Truhlar's tunnelling factor for a parabolic barrier. A prefactor is one saddle's rate divided by exp(−barrier/kT), so it includes the zero-point energy, which the barrier leaves out. Every method's rate has r²SCAN's prefactor, in which any other mode within 15 cm⁻¹ of zero counts as 15. The modes are the whole cell's, at the lower cutoff. Structures and charges are r²SCAN's. A way that was still unjoined after a few rounds of NEBs was dropped, unless those put it under every joined hop, in which case more were run. In, Ga and Zn count as bonded to O, F or N within 2.65, 2.35 and 2.5 Å, and to Cl within 0.35 more. Two anions are bonded within 2.1 Å, or 2.3 with Cl. A metal's count of O leaves out an added O₂. Its bond to O is broken or made if it passes that length by 0.15 Å on both sides.", "film's_making": "The film is modelled by 8 cubic, periodic and stoichiometric cells of 168 atoms, with no surface and no hydrogen of their own. A learned potential cooled each from a melt, at 10 K/ps from 1,900 to 700 K, in a swollen box that it then released, which left it less dense, with wider voids. r²SCAN relaxed the cells to zero pressure, though a cube keeps a shear stress of about 1 GPa, and aged them: it put a vacancy (neutral, and +2) or a proton at each O, or a hydride beside each metal atom, relaxed, undid that and relaxed again, and kept any form that was over 0.04 eV lower with no O–O or metal–metal bond. A wider search can still find lower ones. A sputtered or ALD film isn't made so, and its structure may differ.", "known_errors": "At 14 sites of seven such defects in two compositions, r²SCAN's search was repeated with about twice the starts and paths. Two, of F and Cl in an O's place, found lower starts and hadn't ended. Of the others' 14 lowest barriers, eight stayed within 0.05 eV, and six fell, by 3 to 23%, so a lower hop is often missed. Converged again in cells four times as large, in r²SCAN at the lower cutoff, 13 barriers moved by 0.06 eV (root mean square; 4% of their mean), and one of them by about 20%. Another, which moves 26 atoms, didn't converge there. At the same structures, 94 r²SCAN barriers, none of them O₂'s, differed in VASP by 0.05 eV (root mean square; 4% of their mean), and the oxide ion's by 9%. Against the RPA at the same structures, 131 barriers of F, Cl, N₂ and the oxide ion differed by 8% in r²SCAN, 4% in HSE06, 5% in DD-PBE0 and 14% in HISS (root mean squares, over their mean of 1.3 eV). These defects' prefactors weren't tested, and nor was the harmonic approximation.", "lab_check": "We know of no measured barrier or rate that is surely this defect's, so these values are unchecked.", "cell": {"atoms": "In24 Ga24 Zn24 O96", "side_Å": 13.91, "film's_density_g/cm³": 4.75}, "site": "cell 2, site 118, an O that was chosen beside its cell's widest void", "charges": [{"charge": "0", "start": {"it_is": "a triplet O₂ molecule", "bonds": ["O–O at 1.206 Å"], "its_anions": [{"atom": "O", "its_metals_(and_how_many_O_each_has)": "none", "Bader_charge_e": 0.04, "spin": 1.02}, {"atom": "O", "its_metals_(and_how_many_O_each_has)": "Zn at 2.45 Å (3 O)", "Bader_charge_e": -0.05, "spin": 0.93}]}, "other_charges'_lowest_forms,_with_electrons_at_the_conduction_edge": {"−1": {"away_Å": 6.0, "over_this_start,_with_that_move_but_no_barrier_eV": {"r²SCAN": -0.5, "HSE06": -0.59, "DD-PBE0": -1.22, "HISS": -1.04}}, "−2": {"away_Å": 5.9, "over_this_start,_with_that_move_but_no_barrier_eV": {"r²SCAN": -0.31, "HSE06": -0.56, "DD-PBE0": -1.76, "HISS": -1.32}}}, "search": "84 relaxations at neighbouring places, 20 NEBs and 12 saddles, some of which may be the same", "hops": "None with a converged saddle, and its charge and spin kept all the way, was found within about 3.5 eV, which doesn't show that there is none.", "notes": ["It also shifts to and from a neighbouring place, over less than 0.2 eV and with too low a barrier back to count as a hop.", "In r²SCAN, HSE06, DD-PBE0 and HISS, another charge's lowest form lies under this one, so it may sooner change its charge in a film that has free electrons. Doing so in place may take more."]}], "note_on_the_runs": "A run of rough relaxations has up to four, with the time of all and the steps of the longest.", "run_times": ["rough r²SCAN relaxations of a search, in our DFT code, 21 runs (170 atoms): 1,096 to 6,866 s each on 8 vCPUs (AMD EPYC, Intel Xeon).", "rough r²SCAN bands, with their saddles and descents, in our DFT code, 20 runs (170 atoms): 355 to 8,625 s each on 8 vCPUs (AMD EPYC, Intel Xeon)."]}